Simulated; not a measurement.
{"reaction": "GaH2F + BH3 → GaH3 + BH2F", "what": "Exchange of ligands in the gas: F on Ga changes places with H on the B of BH3.", "about": "One reaction of two uncharged molecules in the gas. The first is a precursor for atomic layer or chemical vapour deposition, a fragment of one or the product of its earlier exchanges, and the other a co-reactant, etchant, by-product or radical that it may meet. Such reactions run where doses overlap, and are only analogues of those on a surface. The reaction was listed by rule, so the same pair may react faster in another way, and its molecules may never have been made. Each is taken as a monomer, though some, such as BH3 and many of Al's, dimerise. Formulas show which atoms are joined, and no multiple bonds.", "method": {"program": "PySCF 2.15.1, in Gaussian basis sets with density fitting. Elements beyond Kr have scalar-relativistic core potentials, and lighter ones no relativity.", "search": "The learned potential OrbMol-v2 searched each molecule's shapes, conformers and spins. It sought the path from random guesses with the bonds half made, and by drawing the free molecules together, and followed each saddle down on both sides. Isomers of one complex are taken to interconvert freely.", "structures": "The lowest few forms of each molecule and the lowest path's saddles were relaxed in ωB97X-D3(BJ), in def2-TZVP with def2-SVP on C and H. So were that path's intermediates, and the reactants' complex and the deepest one where the potential binds them by over 34 kJ/mol, in one whole spin. That functional also gave the harmonic vibrations (by finite differences), the dipoles, the Mayer bond orders and the Hirshfeld charges, whose free atoms are spherical, spin-restricted Hartree–Fock ones.", "energies": "Single points on those structures in def2-TZVPD, with no counterpoise correction. ωB97M-V is the main method, and each molecule has the spin that is lowest in it. Open shells are unrestricted, and so is a singlet saddle, pair's complex or molecule with a partly filled d shell, where ωB97X-D3(BJ) finds that lower. Those states were tested for stability only in that functional, from which the others start. The d⁰ molecules of Cr, Ru and Os were tested too, unless a doubt says otherwise, but are taken as open shells only where all four functionals prefer that by 8 kJ/mol or more, since exact exchange favours it. Other singlet molecules are restricted and untested. r²SCAN has no exact exchange, and usually puts barriers too low. Spin–orbit coupling is left out, but for the levels of free O, OH and halogen atoms, which are from separate first-order PBE0 runs in our DFT code.", "CCSD(T)": "On restricted Hartree–Fock orbitals with a frozen core, in def2-TZVPP, plus MP2's change on going to def2-QZVPP. It isn't extrapolated to a complete basis. Transition metals' outer s and p shells, and the d shells of Ga to Br and In to I, are correlated in these valence bases with no counterpoise correction, which overbinds their saddles and complexes (by up to 26 kJ/mol, or 39%, in a few tests in MP2).", "thermal_terms": "Ideal gases at 1 bar, of rigid rotors with unscaled harmonic vibrations, each in one conformer. The entropy of modes under about 100 cm⁻¹ is damped by Grimme's formula. All the methods share these terms.", "rates": "Transition-state theory from the free reactants over each saddle, with Eckart's tunnelling. That is in series with their meeting, as hard spheres 5 Å across, and with the products' parting, by detailed balance with such a meeting (or for a single product, with its falling apart at kT/h). They're forward rates, in the limit of high pressure, with any complex in a steady state. An error of 10 kJ/mol changes one eightfold at 300 °C. The shared entropies' error can be tenfold too, and isn't in the spread."}, "known_errors": ["Against measurements on small molecules, ωB97M-V missed three of our five marks. Its reaction enthalpies are off by 7 kJ/mol on average (8%) in 27 cases with no transition metal, which passed, and by 20 (24%) in 14 with one, which missed. Its 16 rates of abstraction are off threefold on average, which passed. Its 12 other rates are off twentyfold, and their changes between like cases by 106%, which missed. The worst are its only two of transition metals: Ti(NMe2)4 with NH3 is ten million times too slow, for no known reason, and Fe(CO)4 with H2, which changes spin, 20,000 times too fast. Its 20 activation energies are off by 7 kJ/mol (42%), which missed. In that order CCSD(T), which lacks that Ti case, is off by 6%, 16%, elevenfold, eightfold and 21%. Four more cases have no calculated rate. Nearly all the rates are of silanes and germanes, and none is of Mo, W, Ru, Rh or Ir, nor of an exchange between centres, a silylation, an addition to an oxo or a transfer of O.", "In 47 random cases with a rate, most of them small, a separate search from other random starts gave one over ten times higher in 1 (2%), by 300,000 times, and over ten times lower in 2.", "DFT refines only the potential's lowest saddle for a stage, unless that fails. "], "molecules": {"GaH2F": {"spin": "singlet", "reacting_bonds": ["Ga–F 1.76 Å, order 0.95"], "charges_e": ["Ga +0.54"], "dipole_D": 2.26, "symmetry_number": 2}, "BH3": {"spin": "singlet", "reacting_bonds": ["B–H 1.20 Å, order 0.98"], "charges_e": ["B +0.18"], "dipole_D": 0.0, "symmetry_number": 6}, "GaH3": {"spin": "singlet", "reacting_bonds": ["Ga–H 1.57 Å, order 0.96"], "charges_e": ["Ga +0.40"], "dipole_D": 0.0, "symmetry_number": 6}, "BH2F": {"spin": "singlet", "reacting_bonds": ["B–F 1.32 Å, order 1.21"], "charges_e": ["B +0.26"], "dipole_D": 0.79, "symmetry_number": 2}}, "reaction_enthalpy_at_298_K_kJ_mol": {"ωB97M-V": -49.0, "PW6B95-D3(BJ)": -50.3, "PBE0-D3(BJ)": -50.7, "r²SCAN-D4": -47.0, "CCSD(T)": -46.9, "range": "3.8 kJ/mol, 8% of their mean size", "signs": "agree"}, "of_which_zero_point_kJ_mol": 0.0, "reaction_entropy_at_298_K_J_mol_K": -0.4, "ωB97M-V_reaction_free_energy_at_1_bar_kJ_mol": {"100 °C": -48.8, "200 °C": -48.6, "300 °C": -48.3, "400 °C": -48.0}, "paths": [{"whole_spin": "singlet", "tries": 64, "path": "The lowest found. A lower one may exist.", "stages": [{"no_barrier": "On the potential the free reactants can fall together into the products' complex with no barrier. ωB97X-D3(BJ) single points at 21 places on that approach, from +0 to -123 kJ/mol over those molecules in their lowest spins, show none over 4 kJ/mol, though one between two of them wouldn't show, and that functional and basis tend to bind more than ωB97M-V does."}], "lowest_complexes_found": [{"what": "the reactants' complex", "enthalpy_over_the_free_reactants_at_298_K_kJ_mol": {"ωB97M-V": -119.9, "PW6B95-D3(BJ)": -131.2, "PBE0-D3(BJ)": -139.7, "r²SCAN-D4": -141.3, "range": "21.4 kJ/mol, 16% of their mean size", "signs": "agree"}, "entropy_at_298_K_J_mol_K": -137.4, "parting": ["Ga–F 1.75 Å, order 0.99", "B–H 1.29 Å, order 0.51"], "forming": ["Ga–H 1.77 Å, order 0.43", "B–F 3.29 Å, order 0.00"], "other_bonds_between_the_two": ["Ga–B 2.16 Å, order 0.37", "H–B 1.29 Å, order 0.51"], "charge_on_the_first_reactants_atoms_e": 0.17}]}], "rates": {"no_saddle": "The methods enter only by the reaction's free energy, so their agreement says nothing of the rate's error.", "°C": [100, 200, 300, 400], "log10_rate_constant_cm3_per_molecule_and_s": {"hard spheres": [-9.2, -9.1, -9.1, -9.1]}, "ωB97M-V_log10_chance_per_collision": [0.0, 0.0, 0.0, 0.0], "ωB97M-V_limited_at_300_°C_by": "the reactants' meeting, so this is only a ceiling, and the need to line up can make the real rate far lower"}, "run_times": ["search over shapes, conformers and spins, with the learned potential OrbMol-v2, 4 runs (4 atoms): 11 to 15 s each on 4 vCPUs (AMD EPYC, Intel Xeon).", "ωB97X-D3(BJ) relaxations and vibrations, and single points in four functionals, in PySCF, 4 runs (4 atoms): 14 to 42 s each on 4 vCPUs (AMD EPYC, Intel Xeon).", "search for a reaction's path, with the learned potential OrbMol-v2 (8 atoms): 153 s on 16 vCPUs (AMD EPYC).", "ωB97X-D3(BJ) single points along a path, in PySCF (8 atoms): 102 s on 4 vCPUs (AMD EPYC).", "ωB97X-D3(BJ) relaxation of a complex, its vibrations, and single points in four functionals, in PySCF (8 atoms): 183 s on 4 vCPUs (AMD EPYC).", "CCSD(T) in a triple-zeta basis, and MP2 in that and a quadruple-zeta one, in PySCF, 4 runs (4 atoms): 5 to 51 s each on 4 vCPUs (AMD EPYC, Intel Xeon)."]}